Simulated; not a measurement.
{"material": "P6₃/mmc InSe(0001) on I4/mmm Ba₂PbO₄(112)", "family": "junctions of semiconductors and insulators", "design": {"substrate": "Ba2PbO4", "film": "InSe", "fit": 1}, "method": "One abrupt interface between two stoichiometric slabs in vacuum, at 0 K, with the film strained to the substrate. Indices are on the axes of each space group's standard setting. Each crystal was relaxed beforehand in r²SCAN+rVV10 in VASP. The learned potential PET-MAD ranked its faces and endings, and with D3 chose the arrangement, and but for magnetic metals and some other magnets set the film's thinning and inner displacements and each slab's far face, which DFT holds as they are. r²SCAN+rVV10 in our DFT code (PAW, 480 eV, dipole correction) relaxed up to 6 Å on each side of the interface, and the same atoms of each slab alone, for up to three pairs of endings. The values are those of the pair with the highest work of separation less the cost of its two cuts, which is the potential's less what the bare slabs gain in DFT. Band edges are those of the unstrained bulk crystals in HSE06, plus any spin–orbit shift from r²SCAN in VASP, lined up by the atoms' potentials in each slab's middle, and followed to the interface along any field there.", "check_against_measurements": {"summary": "The valence offsets were compared with published measurements on 103 pairs, whatever face was measured, and the conduction offsets on 40, many of them derived from measured gaps. They were 0.91 and 0.93 eV off (root mean square). Half of the valence offsets were within 0.38 eV, but 19 missed by over 1 eV, and the worst by 3.9 eV. Sorted afterwards, those with a face that is said to be made neutral by a partly filled plane, or with a warning of a field, did no better than predicting no change, and those with a gap of over 6 eV were about 1.2 eV off. The work and the dipole are unchecked. About a fifth of the library was added after this comparison: most of its magnets, ordered alloys and semimetals, every crystal of over 24 atoms, and those with Pr, Nd or a noble gas.", "properties": {"valence offset": {"bar": "missed, with a mean error in a change of 0.92 eV, against a bar of 0.35 and 1.76 for predicting no change", "least_change_taken_as_resolved": "0.95 eV"}, "conduction offset": {"bar": "missed, with a mean error in a change of 0.70 eV, against a bar of 0.35 and 1.42 for predicting no change", "least_change_taken_as_resolved": "0.95 eV"}}}, "known_limit": "Our DFT code often warns that a k-mesh, which is shifted off Γ, lacks the crystal's symmetry. For 107 bulk crystals with that warning, the HSE06 gaps were within 0.1 eV of VASP's. Its effect on the slabs is untested.", "warnings": ["Nothing tests how far the two crystals would react in time, or whether this interface could be grown. Other faces, endings or oxygen contents can give very different values."], "caution": "Some of these results are doubtful; see the notes after them.", "substrate": {"formula": "Ba2PbO4", "space_group": "I4/mmm", "lattice_lengths_A": [4.31, 4.31, 13.245], "face": "(112)", "cells_in_the_ending": 1, "outer_planes_before_relaxing": "O, BaO at 0.5 Å, Pb at 1.4 Å, BaO at 2.2 Å (the cut goes through a plane of O₂, and leaves it partly filled, with O)", "on_the_relaxed_bare_face": "each element's outermost atom lies at a depth of 0.0 Å for O, 0.3 Å for Ba and 0.9 Å for Pb", "hse06_gap_eV": 2.41, "r2scan_rvv10_gap_without_spin_orbit_coupling_eV": 1.74, "spin_orbit_coupling_included": true, "bare_ionisation_energy_eV": 6.01, "bare_electron_affinity_eV": 3.6}, "film": {"formula": "InSe", "space_group": "P6_3/mmc", "lattice_lengths_A": [4.026, 4.026, 16.911], "face": "(0001)", "cells_in_the_ending": 1, "outer_planes_before_relaxing": "Se, In at 1.3 Å", "on_the_relaxed_bare_face": "each element's outermost atom lies at a depth of 0.0 Å for Se and 1.2 Å for In", "note": "The lattice lengths are the unstrained crystal's, and the bare levels the strained film's.", "hse06_gap_eV": 1.12, "r2scan_rvv10_gap_without_spin_orbit_coupling_eV": 0.81, "spin_orbit_coupling_included": true, "bare_ionisation_energy_eV": 5.72, "bare_electron_affinity_eV": 4.6}, "fit": "6 cells of InSe(0001) on 2 of Ba₂PbO₄(112), with [1-100] along [11-1], in 88.9 Å² and 170 atoms; the film is strained by +4.5% and +0.9% in the plane and −1.8% along its normal", "values": {"valence_offset_eV": 0.64, "conduction_offset_eV": -0.65, "work_of_separation_J_per_m2": 0.27, "shortest_distance_across_A": 2.93, "interface_dipole_eV": 0.35, "alignment": "straddling (type I), with the lower conduction edge in InSe and the higher valence edge in InSe"}, "standard_errors": {}, "definitions": {"valence_offset_eV": "The film's valence edge less the substrate's.", "conduction_offset_eV": "The film's conduction edge less the substrate's.", "work_of_separation_J_per_m2": "The energy to part the interface into two relaxed slabs, with the film still strained.", "shortest_distance_across_A": "The shortest distance between an atom of the substrate and one of the film.", "interface_dipole_eV": "How far joining raises the film's levels against the substrate's, from where a common vacuum level puts them."}, "search": ["the learned potential PET-MAD, with D3's dispersion, relaxed 32 placings, and has a work of separation of 0.29 J/m² for this one", "Ba₂PbO₄ ends, before relaxing and in one cell of its face, in O, BaO at 0.5 Å, Pb at 1.4 Å, BaO at 2.2 Å (the cut goes through a plane of O₂, and leaves it partly filled, with O)", "InSe ends, before relaxing and in one cell of its face, in Se, In at 1.3 Å"], "other_endings": [], "bonding": "shortest distance across 2.93 Å (Se–O, the film's atom first); contacts within 1.17 times their covalent radii and 0.7 Å of both atoms' shortest: Se–Ba 4.5 per nm² at 3.45–3.76 Å", "structure": {"cell_A": [[0.0, 7.29, 0.0], [-12.191, 0.0, 0.0], [0.0, 0.0, 57.6]], "symbols": "O O Ba Pb Ba O O O O Ba Pb Ba O O O O Ba Pb Ba O O O O Ba Pb Ba O O O O Ba Pb Ba O O O O Ba Pb Ba O O O O Ba Pb Ba O O O O Ba Pb Ba O O O O Ba Pb Ba O O O O Ba Pb Ba O O O O Ba Pb Ba O O O O Ba Pb Ba O O O O Ba Pb Ba O O O O Ba Pb Ba O O Se In In Se Se In In Se Se In In Se Se In In Se Se In In Se Se In In Se Se In In Se Se In In Se Se In In Se Se In In Se Se In In Se Se In In Se Se In In Se Se In In Se Se In In Se Se In In Se Se In In Se Se In In Se", "substrate_atoms": 98, "positions_from_the_learned_potential_A": [[-2.19, 0.86, 7.28], [-5.79, 6.03, 7.28], [-3.2, 5.89, 7.54], [-0.27, 0.52, 8.12], [-3.16, 2.06, 9.28], [-12.05, 2.34, 9.07], [-4.5, 7.07, 9.57], [-1.35, 6.99, 9.8], [-3.05, 4.48, 10.03], [-12.16, 4.71, 10.13], [-3.04, 6.4, 11.02], [-6.08, 0.81, 11.86], [-3.05, 1.07, 11.94], [-1.52, 5.73, 12.42], [-4.57, 5.73, 12.42], [-6.1, 3.13, 12.9], [-3.05, 3.36, 13.0], [-0.0, 5.1, 13.8], [-3.05, 6.84, 14.6], [-0.0, 7.06, 14.71], [-4.57, 4.46, 15.19], [-1.52, 4.46, 15.19], [-3.05, 1.86, 15.67], [-0.0, 2.08, 15.77], [-3.05, 3.82, 16.57], [-6.1, 5.56, 17.37], [-3.05, 5.79, 17.48], [-1.52, 3.19, 17.96], [-4.57, 3.19, 17.96], [-6.1, 0.59, 18.44], [-3.05, 0.81, 18.54], [-0.0, 2.55, 19.34], [-3.05, 4.29, 20.14], [-0.0, 4.51, 20.24], [-4.6, 1.92, 20.78], [-1.58, 1.94, 20.69], [-3.07, 6.59, 21.21], [-12.17, 6.84, 21.28], [-3.04, 1.26, 22.13], [-6.07, 2.94, 23.03], [-3.03, 3.18, 23.12], [-1.35, 0.65, 23.32], [-4.47, 0.58, 23.61], [-5.86, 5.3, 24.07], [-3.09, 5.59, 23.92], [-6.34, 7.1, 24.99], [-3.24, 1.8, 25.61], [-11.89, 1.79, 25.7], [-2.09, 6.87, 25.93], [-8.28, 0.86, 7.28], [-11.88, 6.03, 7.28], [-9.3, 5.89, 7.54], [-6.36, 0.52, 8.12], [-9.26, 2.06, 9.28], [-5.95, 2.34, 9.07], [-10.59, 7.07, 9.57], [-7.45, 6.99, 9.8], [-9.15, 4.48, 10.03], [-6.06, 4.71, 10.13], [-9.14, 6.4, 11.02], [-12.17, 0.81, 11.86], [-9.15, 1.07, 11.94], [-7.62, 5.73, 12.42], [-10.67, 5.73, 12.42], [-12.19, 3.13, 12.9], [-9.14, 3.36, 13.0], [-6.1, 5.1, 13.8], [-9.14, 6.84, 14.6], [-6.1, 7.06, 14.71], [-10.67, 4.46, 15.19], [-7.62, 4.46, 15.19], [-9.14, 1.86, 15.67], [-6.1, 2.08, 15.77], [-9.14, 3.82, 16.57], [-12.19, 5.56, 17.37], [-9.14, 5.79, 17.48], [-7.62, 3.19, 17.96], [-10.67, 3.19, 17.96], [-12.19, 0.59, 18.44], [-9.14, 0.81, 18.54], [-6.1, 2.55, 19.34], [-9.14, 4.29, 20.14], [-6.1, 4.51, 20.24], [-10.69, 1.94, 20.79], [-7.68, 1.94, 20.69], [-9.17, 6.58, 21.17], [-6.04, 6.82, 21.28], [-9.13, 1.23, 22.12], [-12.17, 2.96, 23.05], [-9.09, 3.13, 23.16], [-7.42, 0.6, 23.3], [-10.58, 0.55, 23.57], [-12.06, 5.36, 24.07], [-9.29, 5.55, 23.86], [-0.22, 7.21, 25.0], [-9.26, 1.76, 25.6], [-5.9, 1.63, 25.83], [-8.27, 6.7, 25.79], [-7.92, 0.22, 50.32], [-9.95, 6.27, 49.12], [-9.95, 6.26, 46.32], [-7.92, 0.21, 45.11], [-9.95, 6.25, 42.02], [-7.92, 0.2, 40.81], [-7.92, 0.2, 38.01], [-9.96, 6.25, 36.81], [-7.92, 0.21, 33.71], [-9.95, 6.25, 32.52], [-9.93, 6.27, 29.73], [-7.91, 0.27, 28.59], [-11.98, 0.22, 50.32], [-1.82, 6.27, 49.12], [-1.83, 6.26, 46.32], [-11.99, 0.21, 45.11], [-1.83, 6.25, 42.02], [-11.99, 0.2, 40.81], [-11.99, 0.2, 38.01], [-1.83, 6.25, 36.81], [-11.99, 0.21, 33.71], [-1.82, 6.25, 32.48], [-1.81, 6.23, 29.65], [-11.95, 0.16, 28.47], [-9.95, 3.87, 50.32], [-11.98, 2.62, 49.12], [-11.99, 2.61, 46.32], [-9.95, 3.86, 45.11], [-11.99, 2.6, 42.02], [-9.95, 3.84, 40.81], [-9.96, 3.84, 38.01], [-11.99, 2.6, 36.81], [-9.95, 3.86, 33.71], [-11.99, 2.61, 32.48], [-11.98, 2.58, 29.63], [-9.92, 3.86, 28.49], [-3.85, 0.22, 50.32], [-5.89, 6.27, 49.12], [-5.89, 6.26, 46.32], [-3.86, 0.21, 45.11], [-5.89, 6.25, 42.02], [-3.86, 0.2, 40.81], [-3.86, 0.2, 38.01], [-5.89, 6.25, 36.81], [-3.86, 0.21, 33.71], [-5.89, 6.26, 32.53], [-5.91, 6.24, 29.74], [-3.88, 0.22, 28.58], [-1.82, 3.87, 50.32], [-3.85, 2.62, 49.12], [-3.86, 2.61, 46.32], [-1.83, 3.86, 45.11], [-3.86, 2.6, 42.02], [-1.83, 3.84, 40.81], [-1.83, 3.84, 38.01], [-3.86, 2.6, 36.81], [-1.83, 3.86, 33.71], [-3.86, 2.62, 32.53], [-3.89, 2.65, 29.75], [-1.85, 3.81, 28.45], [-5.89, 3.87, 50.32], [-7.92, 2.62, 49.12], [-7.92, 2.61, 46.32], [-5.89, 3.86, 45.11], [-7.92, 2.6, 42.02], [-5.89, 3.84, 40.81], [-5.89, 3.84, 38.01], [-7.92, 2.6, 36.81], [-5.89, 3.86, 33.71], [-7.92, 2.63, 32.53], [-7.87, 2.66, 29.76], [-5.88, 3.88, 28.46]], "relaxed_positions_A": [[-2.19, 0.86, 7.28], [-5.79, 6.03, 7.28], [-3.2, 5.89, 7.54], [-0.27, 0.52, 8.12], [-3.16, 2.06, 9.28], [-12.05, 2.34, 9.07], [-4.5, 7.07, 9.57], [-1.35, 6.99, 9.8], [-3.05, 4.48, 10.03], [-12.16, 4.71, 10.13], [-3.04, 6.4, 11.02], [-6.08, 0.81, 11.86], [-3.05, 1.07, 11.94], [-1.52, 5.73, 12.42], [-4.57, 5.73, 12.42], [-6.1, 3.13, 12.9], [-3.05, 3.36, 13.0], [0.0, 5.1, 13.8], [-3.05, 6.84, 14.6], [0.0, 7.06, 14.71], [-4.57, 4.46, 15.19], [-1.52, 4.46, 15.19], [-3.05, 1.86, 15.67], [0.0, 2.08, 15.77], [-3.05, 3.82, 16.57], [-6.1, 5.56, 17.37], [-3.05, 5.79, 17.48], [-1.52, 3.19, 17.96], [-4.57, 3.19, 17.96], [-6.1, 0.59, 18.44], [-3.05, 0.81, 18.54], [0.0, 2.55, 19.34], [-3.05, 4.29, 20.14], [0.0, 4.51, 20.24], [-4.6, 1.93, 20.77], [-1.58, 1.93, 20.69], [-3.07, 6.59, 21.2], [-12.17, 6.85, 21.28], [-3.05, 1.27, 22.12], [-6.08, 2.94, 23.01], [-3.02, 3.19, 23.11], [-1.39, 0.67, 23.35], [-4.49, 0.59, 23.58], [-5.85, 5.31, 24.03], [-3.09, 5.61, 23.9], [-6.33, 7.11, 24.96], [-3.21, 1.8, 25.58], [-11.89, 1.79, 25.7], [-2.07, 6.85, 25.95], [-8.28, 0.86, 7.28], [-11.88, 6.03, 7.28], [-9.3, 5.89, 7.54], [-6.36, 0.52, 8.12], [-9.26, 2.06, 9.28], [-5.95, 2.34, 9.07], [-10.59, 7.07, 9.57], [-7.45, 6.99, 9.8], [-9.15, 4.48, 10.03], [-6.06, 4.71, 10.13], [-9.14, 6.4, 11.02], [-12.17, 0.81, 11.86], [-9.15, 1.07, 11.94], [-7.62, 5.73, 12.42], [-10.67, 5.73, 12.42], [-12.19, 3.13, 12.9], [-9.14, 3.36, 13.0], [-6.1, 5.1, 13.8], [-9.14, 6.84, 14.6], [-6.1, 7.06, 14.71], [-10.67, 4.46, 15.19], [-7.62, 4.46, 15.19], [-9.14, 1.86, 15.67], [-6.1, 2.08, 15.77], [-9.14, 3.82, 16.57], [-12.19, 5.56, 17.37], [-9.14, 5.79, 17.48], [-7.62, 3.19, 17.96], [-10.67, 3.19, 17.96], [-12.19, 0.59, 18.44], [-9.14, 0.81, 18.54], [-6.1, 2.55, 19.34], [-9.14, 4.29, 20.14], [-6.1, 4.51, 20.24], [-10.69, 1.94, 20.78], [-7.67, 1.94, 20.69], [-9.17, 6.59, 21.16], [-6.04, 6.84, 21.28], [-9.13, 1.24, 22.11], [-12.17, 2.96, 23.04], [-9.09, 3.14, 23.14], [-7.46, 0.62, 23.31], [-10.6, 0.57, 23.55], [-12.07, 5.37, 24.03], [-9.29, 5.56, 23.84], [-0.21, 7.21, 24.99], [-9.23, 1.75, 25.56], [-5.89, 1.63, 25.82], [-8.24, 6.67, 25.8], [-7.91, 0.22, 50.31], [-9.95, 6.27, 49.1], [-9.95, 6.26, 46.31], [-7.92, 0.21, 45.1], [-9.95, 6.25, 42.0], [-7.92, 0.2, 40.8], [-7.92, 0.2, 38.0], [-9.95, 6.25, 36.8], [-7.92, 0.21, 33.7], [-9.95, 6.25, 32.51], [-9.93, 6.28, 29.73], [-7.91, 0.26, 28.57], [-11.98, 0.22, 50.31], [-1.82, 6.27, 49.1], [-1.82, 6.26, 46.31], [-11.98, 0.21, 45.1], [-1.82, 6.25, 42.0], [-11.98, 0.2, 40.8], [-11.98, 0.2, 38.0], [-1.82, 6.25, 36.8], [-11.98, 0.21, 33.7], [-1.82, 6.26, 32.46], [-1.81, 6.24, 29.63], [-11.94, 0.16, 28.48], [-9.95, 3.87, 50.31], [-11.98, 2.63, 49.1], [-11.98, 2.62, 46.31], [-9.95, 3.86, 45.1], [-11.98, 2.6, 42.0], [-9.95, 3.85, 40.8], [-9.95, 3.85, 38.0], [-11.98, 2.6, 36.8], [-9.95, 3.86, 33.7], [-11.98, 2.62, 32.47], [-11.98, 2.59, 29.64], [-9.92, 3.86, 28.49], [-3.85, 0.22, 50.31], [-5.88, 6.27, 49.1], [-5.89, 6.26, 46.31], [-3.86, 0.21, 45.1], [-5.89, 6.25, 42.0], [-3.85, 0.2, 40.8], [-3.86, 0.2, 38.0], [-5.89, 6.25, 36.8], [-3.85, 0.21, 33.7], [-5.89, 6.26, 32.51], [-5.91, 6.24, 29.74], [-3.89, 0.22, 28.57], [-1.82, 3.87, 50.31], [-3.85, 2.63, 49.1], [-3.85, 2.62, 46.31], [-1.82, 3.86, 45.1], [-3.85, 2.6, 42.0], [-1.82, 3.85, 40.8], [-1.82, 3.85, 38.0], [-3.86, 2.6, 36.8], [-1.82, 3.86, 33.7], [-3.86, 2.62, 32.52], [-3.89, 2.64, 29.74], [-1.85, 3.81, 28.45], [-5.88, 3.87, 50.31], [-7.91, 2.63, 49.1], [-7.92, 2.62, 46.31], [-5.89, 3.86, 45.1], [-7.92, 2.6, 42.0], [-5.89, 3.85, 40.8], [-5.89, 3.85, 38.0], [-7.92, 2.6, 36.8], [-5.89, 3.86, 33.7], [-7.92, 2.63, 32.52], [-7.88, 2.64, 29.75], [-5.88, 3.88, 28.46]], "largest_force_eV_per_A": 0.048}, "notes_on_the_results": {"warnings": ["Ba₂PbO₄'s bare levels, and so the dipole, are those of its partly filled plane, and may be far from a real surface's. So may the line-up, where the crystals hardly bond."]}, "run_times": ["structure search with the learned potential PET-MAD and D3 (170 atoms): 455 s on 16 vCPUs (Intel Xeon).", "r²SCAN+rVV10 potentials and edges of a bulk crystal in our DFT code, 2 runs (7 to 8 atoms): 8 to 9 s each on 16 vCPUs (Intel Xeon).", "HSE06 band edges of a bulk crystal in our DFT code, 2 runs (7 to 8 atoms): 12 to 14 s each on 16 vCPUs (Intel Xeon).", "r²SCAN+rVV10 relaxation of a slab in our DFT code, 3 runs (72 to 170 atoms): 34 to 494 s each on 16 vCPUs (Intel Xeon).", "r²SCAN+rVV10 single point of a slab in our DFT code, 3 runs (72 to 170 atoms): 77 to 531 s each on 16 vCPUs (Intel Xeon)."]}